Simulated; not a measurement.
{"series": "Wet etching of Si(OH)₃–CH₂SiH₃ by F⁻", "what_changes": "the number of explicit waters", "about": "These values are gathered from the members' own records, and the series may have further members that aren't given here. A pair of members is compared in the methods that have both. The methods disagree on it if two put it in opposite orders, each by more than any stated margin, and it's otherwise too close to tell if one is within that margin. Signs are counted likewise. A percentage is null where the mean size is within the margin. Agreement between methods doesn't show that they're right.", "quantities": [{"quantity": "the free-energy barrier at 25 °C, in kJ/mol, as the largest rise from the separate reactants, their complex or an intermediate", "methods_and_checks": ["Each cluster is a free molecule, whose name gives the bond that breaks after a dash, or as atoms 1 and 2 of its SMILES, and one step's rate isn't a film's etch rate. The functionals' values are def2-TZVPD single points by PySCF 2.15.1, in SMD water unless another continuum is named, on B3LYP-D4's structures, which a learned potential proposed, and with B3LYP-D4's vibrations. Any CCSD(T) is Psi4 1.11's DLPNO, with MP2's correction to the basis limit and ωB97M-V's solvation. The separate reactants are the cluster alone, and the etchant with its waters, each at 1 mol/L but for water, which is pure. Every method's barrier is along the path whose top is the lowest found by ωB97M-V, though it may start from a minimum beside that path, and every method's highest free energy is on that same path, which needn't be the lowest by the other methods. These calculations missed their check against measurements. ωB97M-V's barriers are 13 kJ/mol (17%) off on average for molecules in water, and order 49 of 53 clearly different pairs rightly, but its differences are about as far off as the measured ones are large. Against films' etch rates it's 27 kJ/mol (30%) off for Si, Ge and their compounds, and 44 (54%) too low for metals' oxides. It orders only 24 of 35 clear pairs of films rightly, and wrongly makes nitride faster than silica in dilute HF, and Ge slower than Si in H₂O₂.", {"for": ["no further water molecules", "1 further water molecule"], "about": "The continuum alone hydrates a small ion too weakly, so with few waters the separate reactants lie too high, by tens of kJ/mol where there are none, and the levels above them are too low. The barrier can still be much higher, with so little water to carry a proton or hydrate the group that leaves."}], "members": [{"member": "no further water molecules", "note": "Associative. Its record lists a doubt.", "ωB97M-V": 85.4, "PBE0-D3(BJ)": 89.4, "r²SCAN-D4": 82.2, "LC-ωPBE-D3(BJ)": 103.7, "CCSD(T)": 81.6, "ωB97M-V in C-PCM": 83.6}, {"member": "1 further water molecule", "note": "Associative. Its record lists a doubt.", "ωB97M-V": 103.5, "PBE0-D3(BJ)": 107.7, "r²SCAN-D4": 103.1, "LC-ωPBE-D3(BJ)": 118.9, "CCSD(T)": 99.3, "ωB97M-V in C-PCM": 104.2}, {"member": "2 further water molecules", "note": "Associative.", "ωB97M-V": 117.2, "PBE0-D3(BJ)": 120.5, "r²SCAN-D4": 116.4, "LC-ωPBE-D3(BJ)": 135.9, "CCSD(T)": 115.1, "ωB97M-V in C-PCM": 116.3}, {"member": "3 further water molecules", "note": "Associative.", "ωB97M-V": 136.3, "PBE0-D3(BJ)": 135.0, "r²SCAN-D4": 125.7, "LC-ωPBE-D3(BJ)": 155.9, "CCSD(T)": 136.8, "ωB97M-V in C-PCM": 125.6}, {"member": "4 further water molecules", "note": "Associative.", "ωB97M-V": 153.9, "PBE0-D3(BJ)": 151.5, "r²SCAN-D4": 140.8, "LC-ωPBE-D3(BJ)": 174.2, "ωB97M-V in C-PCM": 140.8}, {"member": "6 further water molecules", "note": "Associative.", "ωB97M-V": 148.7, "PBE0-D3(BJ)": 141.9, "r²SCAN-D4": 135.5, "LC-ωPBE-D3(BJ)": 166.6, "ωB97M-V in C-PCM": 135.6}], "agreement": {"margin": 4.0, "all methods": {"on_each_member's_sign": {"agree": 6, "disagree": 0}, "on_each_pair's_order": {"agree": 15, "disagree": 0}}, "PBE0-D3(BJ) against ωB97M-V": {"on_each_member's_sign": {"agree": 6, "disagree": 0}, "on_each_pair's_order": {"agree": 15, "disagree": 0}, "mean_difference": 0.167, "mean_absolute_difference_as_percent_of_the_mean_size": 3.0, "mean_absolute_difference_in_changes_between_members_as_percent_of_their_mean_size": 15.8}, "r²SCAN-D4 against ωB97M-V": {"on_each_member's_sign": {"agree": 6, "disagree": 0}, "on_each_pair's_order": {"agree": 15, "disagree": 0}, "mean_difference": -6.88, "mean_absolute_difference_as_percent_of_the_mean_size": 5.5, "mean_absolute_difference_in_changes_between_members_as_percent_of_their_mean_size": 21.8}, "LC-ωPBE-D3(BJ) against ωB97M-V": {"on_each_member's_sign": {"agree": 6, "disagree": 0}, "on_each_pair's_order": {"agree": 15, "disagree": 0}, "mean_difference": 18.4, "mean_absolute_difference_as_percent_of_the_mean_size": 14.8, "mean_absolute_difference_in_changes_between_members_as_percent_of_their_mean_size": 6.0}, "ωB97M-V in C-PCM against ωB97M-V": {"on_each_member's_sign": {"agree": 6, "disagree": 0}, "on_each_pair's_order": {"agree": 15, "disagree": 0}, "mean_difference": -6.48, "mean_absolute_difference_as_percent_of_the_mean_size": 5.4, "mean_absolute_difference_in_changes_between_members_as_percent_of_their_mean_size": 23.0}, "CCSD(T) against ωB97M-V": {"on_each_member's_sign": {"agree": 4, "disagree": 0}, "on_each_pair's_order": {"agree": 6, "disagree": 0}, "mean_difference": -2.4, "mean_absolute_difference_as_percent_of_the_mean_size": 2.4, "mean_absolute_difference_in_changes_between_members_as_percent_of_their_mean_size": 9.5}}}, {"quantity": "the path's highest free energy above the separate reactants at 25 °C, in kJ/mol", "methods_and_checks": ["Each cluster is a free molecule, whose name gives the bond that breaks after a dash, or as atoms 1 and 2 of its SMILES, and one step's rate isn't a film's etch rate. The functionals' values are def2-TZVPD single points by PySCF 2.15.1, in SMD water unless another continuum is named, on B3LYP-D4's structures, which a learned potential proposed, and with B3LYP-D4's vibrations. Any CCSD(T) is Psi4 1.11's DLPNO, with MP2's correction to the basis limit and ωB97M-V's solvation. The separate reactants are the cluster alone, and the etchant with its waters, each at 1 mol/L but for water, which is pure. Every method's barrier is along the path whose top is the lowest found by ωB97M-V, though it may start from a minimum beside that path, and every method's highest free energy is on that same path, which needn't be the lowest by the other methods. These calculations missed their check against measurements. ωB97M-V's barriers are 13 kJ/mol (17%) off on average for molecules in water, and order 49 of 53 clearly different pairs rightly, but its differences are about as far off as the measured ones are large. Against films' etch rates it's 27 kJ/mol (30%) off for Si, Ge and their compounds, and 44 (54%) too low for metals' oxides. It orders only 24 of 35 clear pairs of films rightly, and wrongly makes nitride faster than silica in dilute HF, and Ge slower than Si in H₂O₂.", {"for": ["no further water molecules", "1 further water molecule"], "about": "The continuum alone hydrates a small ion too weakly, so with few waters the separate reactants lie too high, by tens of kJ/mol where there are none, and the levels above them are too low. The barrier can still be much higher, with so little water to carry a proton or hydrate the group that leaves."}], "members": [{"member": "no further water molecules", "ωB97M-V": 51.9, "PBE0-D3(BJ)": 50.5, "r²SCAN-D4": 37.4, "LC-ωPBE-D3(BJ)": 71.9, "CCSD(T)": 45.8, "ωB97M-V in C-PCM": 50.6}, {"member": "1 further water molecule", "ωB97M-V": 92.2, "PBE0-D3(BJ)": 92.5, "r²SCAN-D4": 82.6, "LC-ωPBE-D3(BJ)": 111.3, "CCSD(T)": 88.0, "ωB97M-V in C-PCM": 89.4}, {"member": "2 further water molecules", "ωB97M-V": 117.2, "PBE0-D3(BJ)": 117.3, "r²SCAN-D4": 107.4, "LC-ωPBE-D3(BJ)": 135.9, "CCSD(T)": 115.1, "ωB97M-V in C-PCM": 111.1}, {"member": "3 further water molecules", "ωB97M-V": 136.3, "PBE0-D3(BJ)": 135.0, "r²SCAN-D4": 125.7, "LC-ωPBE-D3(BJ)": 155.9, "CCSD(T)": 136.8, "ωB97M-V in C-PCM": 125.6}, {"member": "4 further water molecules", "ωB97M-V": 153.9, "PBE0-D3(BJ)": 151.5, "r²SCAN-D4": 140.8, "LC-ωPBE-D3(BJ)": 174.2, "ωB97M-V in C-PCM": 140.8}, {"member": "6 further water molecules", "ωB97M-V": 148.7, "PBE0-D3(BJ)": 141.9, "r²SCAN-D4": 135.5, "LC-ωPBE-D3(BJ)": 166.6, "ωB97M-V in C-PCM": 135.6}], "agreement": {"margin": 4.0, "all methods": {"on_each_member's_sign": {"agree": 6, "disagree": 0}, "on_each_pair's_order": {"agree": 15, "disagree": 0}}, "PBE0-D3(BJ) against ωB97M-V": {"on_each_member's_sign": {"agree": 6, "disagree": 0}, "on_each_pair's_order": {"agree": 15, "disagree": 0}, "mean_difference": -1.92, "mean_absolute_difference_as_percent_of_the_mean_size": 1.8, "mean_absolute_difference_in_changes_between_members_as_percent_of_their_mean_size": 6.2}, "r²SCAN-D4 against ωB97M-V": {"on_each_member's_sign": {"agree": 6, "disagree": 0}, "on_each_pair's_order": {"agree": 15, "disagree": 0}, "mean_difference": -11.8, "mean_absolute_difference_as_percent_of_the_mean_size": 10.1, "mean_absolute_difference_in_changes_between_members_as_percent_of_their_mean_size": 5.3}, "LC-ωPBE-D3(BJ) against ωB97M-V": {"on_each_member's_sign": {"agree": 6, "disagree": 0}, "on_each_pair's_order": {"agree": 15, "disagree": 0}, "mean_difference": 19.3, "mean_absolute_difference_as_percent_of_the_mean_size": 16.5, "mean_absolute_difference_in_changes_between_members_as_percent_of_their_mean_size": 2.3}, "ωB97M-V in C-PCM against ωB97M-V": {"on_each_member's_sign": {"agree": 6, "disagree": 0}, "on_each_pair's_order": {"agree": 15, "disagree": 0}, "mean_difference": -7.85, "mean_absolute_difference_as_percent_of_the_mean_size": 6.7, "mean_absolute_difference_in_changes_between_members_as_percent_of_their_mean_size": 13.5}, "CCSD(T) against ωB97M-V": {"on_each_member's_sign": {"agree": 4, "disagree": 0}, "on_each_pair's_order": {"agree": 6, "disagree": 0}, "mean_difference": -2.98, "mean_absolute_difference_as_percent_of_the_mean_size": 3.2, "mean_absolute_difference_in_changes_between_members_as_percent_of_their_mean_size": 7.9}}}]}